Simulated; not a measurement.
{"formula": "V4Mo", "space_group": "R-3m", "property": "plasma frequency and Fermi velocity", "method": {"name": "r²SCAN", "program": "The DFT code and BoltzTraP2 26.3.1", "known_error": "In our tests on 28 metals, its plasma frequencies missed the measured ones by 13% in the median and were mostly too high, most of all in the magnets Fe and FeSn, at 1.7 and 2.6 times the measured."}, "notes": ["BoltzTraP2 interpolated the bands from 3000 irreducible k-points. The sums over the Fermi surface are at 300 K, without spin–orbit coupling. The plasma frequency is Drude's, unscreened. All electrons are taken to have one mean free path λ, which isn't calculated. Correlations that make electrons heavier are left out.", "These are the figures of the magnetic order that is given, and can change much with that order."], "caution": "The crystal's structure or ground state is in some doubt; see the notes after the results.", "values": {"plasma_frequency_eV": 5.2, "rms_fermi_velocity_1e5_m_per_s": 3.42, "resistivity_times_mean_free_path_1e-16_ohm_m2": 6.87, "lowest_plasma_frequency_eV": 4.69, "highest_plasma_frequency_eV": 5.44, "resistivity_times_mean_free_path_along_best_axis_1e-16_ohm_m2": 6.05, "resistivity_times_mean_free_path_along_worst_axis_1e-16_ohm_m2": 9.46}, "structure": {"cell": {"a": 4.247, "c": 13.147}, "sites": [["V", "6c", 0, 0, 0.1954], ["V", "6c", 0, 0, 0.4004], ["Mo", "3a", 0, 0, 0]], "relaxed_in": "r²SCAN", "starting_structure": "a guess, made by putting other elements into another crystal's structure, and relaxing or resizing it with learned potentials"}, "ground_state": {"method": "r²SCAN", "program": "dft", "energy_above_hull_meV_per_atom": 6, "magnetic_order": "antiferromagnetic", "kind_of_order_is_decided_in_this_method": false}, "notes_on_the_results": {"notes": ["The plasma frequency is 5.44 eV in the ab plane and 4.69 along c, with a root mean square of 5.20. On their own k-mesh, these sums have 1.21 states per eV and atom at the Fermi level.", "The resistivity times λ is 6.05 × 10⁻¹⁶ Ω m² in the ab plane and 9.46 along c, with a harmonic mean of 6.87.", "The remaining notes are on the crystal's structure and ground state.", "The magnetic order is undecided, since the lowest states are too close to rank with confidence. DFT often gives a metal weak moments that the real one lacks, so this one's may not be real."]}, "run_times": {"this_property": ["r²SCAN single point with band energies, 14 runs (10 atoms, 800 k-points, spin-polarised): from 21 s (bands at 66 k-points) to 52 s (bands at 600 k-points) on 16 vCPUs (AMD EPYC), summing to 8.5 min.", "BoltzTraP2, band interpolation and Boltzmann transport, 5 runs (10 atoms, 20 bands): from 9 s (66 irreducible k-points) to 1.7 min (3,000 irreducible k-points) on 4 vCPUs (AMD EPYC), summing to 2.7 min.", "Together these used 2.5 vCPU-hours."]}}